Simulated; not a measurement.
{"formula": "ZrNb3(PO4)6", "space_group": "R3", "property": "lattice thermal conductivity", "of": {"temperature_K": 300}, "method": {"name": "harmonic phonons by finite displacements in r²SCAN", "program": "Our DFT code for the forces and phonopy 4.13 for the interpolation, with our own scripts for the force constants and sums", "known_error": "In our tests of r²SCAN, 11 of 136 crystals with a measured structure had an imaginary mode, and in 7 crystals whose lowest mode was at 20i to 73i cm⁻¹, VASP's lay within 9 cm⁻¹ of it."}, "notes": ["Wavevectors q are in the reciprocal axes of the conventional cell.", "The remaining notes are on the crystal's structure and ground state.", "r²SCAN can choose the wrong magnetic order, or give one to a crystal that really has none."], "caution": "Some of these results are doubtful; see the notes after them.", "structure": {"cell": {"a": 8.784, "c": 22.283}, "sites": [["Zr", "3a", 0, 0, 0.0003], ["Nb", "3a", 0, 0, 0.2186], ["Nb", "3a", 0, 0, 0.502], ["Nb", "3a", 0, 0, 0.7189], ["P", "9b", 0.0492, 0.3834, 0.7769], ["P", "9b", 0.0566, 0.6747, 0.2776], ["O", "9b", 0.0066, 0.8222, 0.5547], ["O", "9b", 0.0257, 0.8314, 0.2683], ["O", "9b", 0.0431, 0.2083, 0.056], ["O", "9b", 0.042, 0.2075, 0.7691], ["O", "9b", 0.154, 0.4728, 0.1207], ["O", "9b", 0.1596, 0.7072, 0.6172], ["O", "9b", 0.1606, 0.4748, 0.833], ["O", "9b", 0.1706, 0.7117, 0.3332]], "relaxed_in": "r²SCAN", "starting_structure": "a guess, made by putting other elements into another crystal's structure, and relaxing or resizing it with learned potentials"}, "values": {"conductivity_W_per_m_K": null}, "ground_state": {"method": "r²SCAN", "program": "our DFT code", "energy_above_hull_meV_per_atom": 0, "magnetic_order": "ferromagnetic"}, "notes_on_the_results": {"notes": ["No conductivity was calculated, since the Boltzmann equation needs every phonon to be real.", "With so small a gap the electrons are smeared by 0.15 eV, as a metal's are, which can put some of them across it.", "There are imaginary modes at 4 of the 4 wavevectors that were calculated. The lowest calculated mode is 201i cm⁻¹ at q = (1/2, 0, 1/2). It has 90% of its kinetic energy on O. O moves furthest. So the crystal would distort at 0 K, unless zero-point motion prevents it. Heat can make such a structure stable, which harmonic phonons can't show.", "The remaining notes are on the crystal's structure and ground state.", "Without a U, the gap in r²SCAN of a compound with moments on an open d shell can be several times too narrow."]}, "run_times": {"this_property": ["Our DFT code, r²SCAN single point, 307 runs (spin-polarised): from 58 s (34 atoms, 128 k-points) to 9.2 min (68 atoms, 64 k-points) on 16 vCPUs (AMD EPYC), summing to 21 h.", "phonopy, phonon spectrum and thermal properties from given force constants (34 atoms): 5 s on 4 vCPUs (AMD EPYC).", "phonopy, phonon density of states from given force constants (34 atoms): 2 s on 4 vCPUs (AMD EPYC).", "Together these used 330 vCPU-hours."]}}